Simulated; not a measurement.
{"formula": "Sr6Bi2Ga12O27", "space_group": "R3", "property": "Bader charges", "method": {"name": "r²SCAN, with Bader's analysis of the density", "program": "our DFT code", "known_error": "In our tests on over 100 crystals, our DFT code's and VASP's mean charges of an element differed by 0.01 e in the median, and by about 0.3 e at most, in perchlorates, where our DFT code's match a calculation with all the electrons."}, "notes": ["Sites are numbered by element in the order of the structure's list, and are given only where an element's atoms differ by 0.05 e or more.", "A Bader charge is not an oxidation state: in a salt it's usually smaller, and in an alloy it also counts how the atoms share the space.", "Our own script averages the atoms' charges, and gives any maximum of the density on a bond between two like atoms of a non-metal or metalloid to those atoms.", "The values leave out spin–orbit coupling.", "The remaining notes are on the crystal's structure and ground state.", "With spin–orbit coupling a gap in r²SCAN is usually too narrow, so it needn't be nearer the real one than the gap without."], "caution": "The crystal's structure or ground state is in some doubt; see the notes after the results.", "structure": {"cell": {"a": 18.149, "c": 7.254}, "sites": [["Sr", "9b", 0.0837, 0.5226, 0], ["Sr", "9b", 0.1943, 0.7768, 0.816], ["Bi", "3a", 0, 0, 0.0135], ["Bi", "3a", 0, 0, 0.4271], ["Ga", "9b", 0.0218, 0.2821, 0.9594], ["Ga", "9b", 0.072, 0.6874, 0.1804], ["Ga", "9b", 0.0751, 0.875, 0.7829], ["Ga", "9b", 0.1948, 0.0745, 0.7008], ["O", "9b", 0, 0.088, 0.2238], ["O", "9b", 0.0152, 0.7395, 0.2696], ["O", "9b", 0.0329, 0.1494, 0.6213], ["O", "9b", 0.0494, 0.5909, 0.3052], ["O", "9b", 0.0685, 0.3901, 0.8704], ["O", "9b", 0.0741, 0.5172, 0.6346], ["O", "9b", 0.1278, 0.3862, 0.5053], ["O", "9b", 0.1498, 0.1196, 0.8705], ["O", "9b", 0.187, 0.7656, 0.1739]], "relaxed_in": "r²SCAN", "starting_structure": "a guess, made by putting other elements into another crystal's structure, and relaxing or resizing it with learned potentials"}, "values": {"mean_charges_e": {"Sr": 1.67, "Bi": 1.83, "Ga": 1.91, "O": -1.35}, "charges_of_unlike_sites_e": {"O1": -1.27, "O2": -1.37, "O3": -1.36, "O4": -1.37, "O5": -1.37, "O6": -1.36, "O7": -1.37, "O8": -1.35, "O9": -1.37}, "mean_basin_volumes_Å3": {"Sr": 17.3, "Bi": 21.3, "Ga": 9.0, "O": 16.1}}, "ground_state": {"method": "r²SCAN", "program": "our DFT code", "energy_above_hull_meV_per_atom": 0, "magnetic_order": "none"}, "notes_on_the_results": {"notes": ["The remaining notes are on the crystal's structure and ground state.", "The ground state's band edges weren't searched for again with spin–orbit coupling, so its gap with that may be too wide.", "Without spin–orbit coupling, a wide gap in r²SCAN of an oxide of Bi is typically within about 10% of the measured edge of absorption."]}, "run_times": {"this_property": ["Our DFT code, r²SCAN single point with Bader charges (47 atoms, 56 k-points): 55 s on 16 vCPUs (AMD EPYC)."]}}